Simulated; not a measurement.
{"material": "amorphous Si₇₉Y₁₆La₅ oxynitride with 10% N", "family": "silicate, aluminate and oxynitride glasses", "design": {"Al": 0, "Mg": 0, "Sr": 0, "La": 5, "Y": 16, "Sc": 0, "Ta": 0, "Ti": 0, "nitrogen": 10}, "nominal_atomic_percent": {"Si": 28.17, "Y": 5.71, "La": 1.78, "O": 57.91, "N": 6.43}, "method": "One small cell of this glass, which a learned potential quenched from the melt. r²SCAN in the DFT code relaxed the atoms without spin, in a cell whose volume the potential had set, and HSE06 was run on the result. A gap lies between a cell's highest filled and lowest empty levels at Γ, so tail and defect states count. The formation energy is from the elements' crystals and O₂ and N₂ molecules, with no correction. The quench is many orders of magnitude faster than any real melt's, and the glass has no hydrogen or pores, so a deposited film may be denser or lighter. This composition may crystallise, unmix or lose nitrogen when it is really melted.", "check_against_measurements": "None of these values has been checked against measurements.", "atoms_in_the_cell": {"La": 1, "N": 6, "O": 46, "Si": 23, "Y": 5}, "shows_crystalline_order": false, "formation_energy_ev_per_atom": -2.827, "r2scan_gap_ev": 4.063, "hse06_gap_ev": 5.115, "relaxation": {"converged": true, "steps": 6, "energy_change_ev": -0.138, "largest_force_left_ev_per_angstrom": 0.052}, "structure_from_the_learned_potential": {"cubic_cell_side_angstrom": 10.453, "positions_angstrom": {"La": [[1.12, 5.374, 8.516]], "N": [[7.098, 3.887, 2.794], [1.474, 9.772, 6.299], [4.925, 0.482, 9.833], [3.357, 0.826, 4.713], [9.864, 1.375, 6.681], [10.234, 7.572, 5.233]], "O": [[5.27, 5.894, 9.197], [4.097, 9.17, 6.369], [2.047, 4.699, 1.704], [6.07, 0.088, 4.754], [4.692, 4.0, 1.384], [3.145, 4.649, 9.777], [3.237, 4.592, 7.412], [5.158, 1.274, 2.569], [9.404, 9.209, 7.136], [2.299, 2.436, 2.847], [8.536, 8.025, 0.757], [10.38, 4.155, 6.776], [9.662, 6.397, 2.515], [10.17, 6.032, 0.014], [5.532, 8.24, 0.004], [1.625, 10.244, 2.714], [8.138, 3.234, 7.711], [7.184, 8.949, 2.847], [4.706, 6.673, 6.128], [10.354, 3.832, 2.933], [0.085, 2.673, 8.986], [7.136, 10.234, 0.523], [3.881, 6.451, 0.949], [9.105, 10.089, 4.741], [0.555, 1.437, 4.359], [0.599, 8.446, 1.113], [0.571, 0.867, 0.646], [5.05, 8.265, 4.1], [2.519, 7.648, 4.909], [5.713, 4.4, 7.235], [3.528, 1.045, 7.408], [0.603, 0.108, 8.743], [7.82, 3.026, 0.224], [6.65, 9.253, 8.418], [2.491, 1.804, 9.622], [7.411, 8.315, 5.436], [5.637, 2.635, 4.798], [1.867, 4.625, 4.407], [4.936, 5.396, 3.592], [6.392, 5.955, 1.243], [4.769, 2.916, 9.036], [1.502, 7.156, 7.302], [7.628, 4.367, 5.392], [8.347, 2.095, 4.435], [9.345, 10.159, 2.082], [7.865, 5.945, 7.447]], "Si": [[7.16, 3.199, 4.307], [5.003, 1.183, 4.141], [5.798, 4.854, 2.375], [0.948, 1.395, 9.641], [8.046, 9.34, 1.556], [6.016, 9.689, 9.815], [4.452, 4.474, 8.514], [4.059, 7.901, 5.324], [1.525, 3.856, 3.006], [3.081, 0.006, 6.235], [0.449, 10.006, 1.611], [1.272, 8.024, 5.959], [9.932, 7.214, 1.127], [0.128, 10.349, 7.232], [3.393, 4.901, 0.887], [6.451, 9.054, 4.255], [9.548, 1.171, 4.999], [3.944, 1.462, 8.941], [9.056, 8.708, 5.603], [7.345, 4.49, 7.039], [9.72, 2.852, 7.517], [1.98, 1.064, 3.669], [5.32, 6.682, 0.228]], "Y": [[6.337, 7.415, 7.481], [4.013, 4.651, 5.361], [8.875, 4.398, 1.318], [6.064, 2.037, 0.746], [10.065, 5.393, 4.643]]}}, "structure_relaxed_by_dft": {"cubic_cell_side_angstrom": 10.453, "positions_angstrom": {"La": [[1.11, 5.419, 8.524]], "N": [[7.11, 3.911, 2.803], [1.475, 9.776, 6.293], [4.932, 0.449, 9.77], [3.359, 0.832, 4.698], [9.901, 1.387, 6.689], [10.235, 7.593, 5.245]], "O": [[5.251, 5.883, 9.221], [4.087, 9.166, 6.35], [2.035, 4.677, 1.687], [6.067, 0.103, 4.776], [4.71, 4.002, 1.363], [3.13, 4.623, 9.777], [3.24, 4.588, 7.415], [5.189, 1.279, 2.571], [9.41, 9.225, 7.141], [2.314, 2.428, 2.827], [8.53, 8.004, 0.792], [10.388, 4.17, 6.809], [9.69, 6.421, 2.565], [10.173, 6.035, 0.052], [5.508, 8.222, 0.011], [1.578, 10.246, 2.76], [8.152, 3.209, 7.729], [7.182, 8.992, 2.847], [4.681, 6.665, 6.104], [10.349, 3.818, 2.885], [0.098, 2.664, 9.002], [7.125, 10.217, 0.488], [3.849, 6.439, 0.971], [9.14, 10.123, 4.745], [0.553, 1.508, 4.354], [0.589, 8.458, 1.129], [0.603, 0.874, 0.655], [5.07, 8.264, 4.094], [2.513, 7.676, 4.866], [5.714, 4.402, 7.269], [3.514, 1.062, 7.38], [0.637, 0.082, 8.744], [7.832, 2.984, 0.216], [6.665, 9.165, 8.419], [2.508, 1.796, 9.616], [7.435, 8.331, 5.427], [5.626, 2.653, 4.795], [1.847, 4.609, 4.375], [4.892, 5.358, 3.586], [6.376, 5.962, 1.26], [4.779, 2.904, 9.043], [1.547, 7.164, 7.276], [7.583, 4.39, 5.426], [8.355, 2.137, 4.466], [9.328, 10.186, 2.036], [7.879, 5.907, 7.527]], "Si": [[7.153, 3.229, 4.324], [5.016, 1.192, 4.13], [5.792, 4.859, 2.385], [0.963, 1.382, 9.633], [8.035, 9.35, 1.532], [6.014, 9.655, 9.787], [4.429, 4.462, 8.533], [4.052, 7.905, 5.296], [1.508, 3.833, 2.976], [3.083, 0.007, 6.225], [0.441, 10.015, 1.62], [1.289, 8.031, 5.942], [9.936, 7.211, 1.162], [0.135, 10.354, 7.238], [3.389, 4.881, 0.889], [6.458, 9.076, 4.259], [9.56, 1.209, 5.009], [3.951, 1.454, 8.916], [9.068, 8.738, 5.606], [7.348, 4.464, 7.082], [9.74, 2.859, 7.532], [1.968, 1.08, 3.671], [5.284, 6.68, 0.256]], "Y": [[6.313, 7.332, 7.493], [4.01, 4.612, 5.376], [8.847, 4.373, 1.281], [6.045, 2.036, 0.696], [10.096, 5.439, 4.571]]}}, "run_times": ["a learned potential's quench at 7 K/ps in LAMMPS, 4 melts to a run, 4 runs (401 atoms): 2,496 to 4,057 s each on 4 vCPUs (AMD EPYC).", "a learned potential's quench of 6 small cells in LAMMPS (79 atoms): 241 s on 4 vCPUs (AMD EPYC).", "r²SCAN relaxation, 6 runs (79 to 81 atoms): 33 to 131 s each on 16 vCPUs (Intel Xeon).", "r²SCAN single point, 6 runs (79 to 81 atoms): 10 to 20 s each on 16 vCPUs (Intel Xeon).", "HSE06 single point, 6 runs (79 to 81 atoms): 23 to 44 s each on 16 vCPUs (Intel Xeon)."]}